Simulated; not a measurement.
{"series": "Wet etching by F⁻, with 3 further water molecules: Ge(SiH₃)–H, with H or F on the centre", "what_changes": "the number of F groups on the centre", "about": "These values are gathered from the members' own records, and the series may have further members that aren't given here. A pair of members is compared in the methods that have both. The methods disagree on it if two put it in opposite orders, each by more than any stated margin, and it's otherwise too close to tell if one is within that margin. Signs are counted likewise. A percentage is null where the mean size is within the margin. Agreement between methods doesn't show that they're right.", "quantities": [{"quantity": "the free-energy barrier at 25 °C, in kJ/mol, as the largest rise from the separate reactants, their complex or an intermediate", "methods_and_checks": ["Each cluster is a free molecule, whose name gives the bond that breaks after a dash, or as atoms 1 and 2 of its SMILES, and one step's rate isn't a film's etch rate. The functionals' values are def2-TZVPD single points by PySCF 2.15.1, in SMD water unless another continuum is named, on B3LYP-D4's structures, which a learned potential proposed, and with B3LYP-D4's vibrations. Any CCSD(T) is Psi4 1.11's DLPNO, with MP2's correction to the basis limit and ωB97M-V's solvation. The separate reactants are the cluster alone, and the etchant with its waters, each at 1 mol/L but for water, which is pure. Every method's barrier is along the path whose top is the lowest found by ωB97M-V, though it may start from a minimum beside that path, and every method's highest free energy is on that same path, which needn't be the lowest by the other methods. These calculations missed their check against measurements. ωB97M-V's barriers are 13 kJ/mol (17%) off on average for molecules in water, and order 49 of 53 clearly different pairs rightly, but its differences are about as far off as the measured ones are large. Against films' etch rates it's 27 kJ/mol (30%) off for Si, Ge and their compounds, and 44 (54%) too low for metals' oxides. It orders only 24 of 35 clear pairs of films rightly, and wrongly makes nitride faster than silica in dilute HF, and Ge slower than Si in H₂O₂."], "members": [{"member": "GeH₂(SiH₃)–H", "note": "Direct.", "ωB97M-V": 169.9, "PBE0-D3(BJ)": 161.8, "r²SCAN-D4": 151.9, "LC-ωPBE-D3(BJ)": 174.5, "CCSD(T)": 186.1, "ωB97M-V in C-PCM": 166.2}, {"member": "Ge(SiH₃)F₂–H", "note": "Associative.", "ωB97M-V": 138.2, "PBE0-D3(BJ)": 131.2, "r²SCAN-D4": 105.0, "LC-ωPBE-D3(BJ)": 145.7, "CCSD(T)": 171.6, "ωB97M-V in C-PCM": 135.1}], "agreement": {"margin": 4.0, "all methods": {"on_each_member's_sign": {"agree": 2, "disagree": 0}, "on_each_pair's_order": {"agree": 1, "disagree": 0}}, "PBE0-D3(BJ) against ωB97M-V": {"on_each_member's_sign": {"agree": 2, "disagree": 0}, "on_each_pair's_order": {"agree": 1, "disagree": 0}, "mean_difference": -7.55, "mean_absolute_difference_as_percent_of_the_mean_size": 4.9, "mean_absolute_difference_in_changes_between_members_as_percent_of_their_mean_size": 3.5}, "r²SCAN-D4 against ωB97M-V": {"on_each_member's_sign": {"agree": 2, "disagree": 0}, "on_each_pair's_order": {"agree": 1, "disagree": 0}, "mean_difference": -25.6, "mean_absolute_difference_as_percent_of_the_mean_size": 16.6, "mean_absolute_difference_in_changes_between_members_as_percent_of_their_mean_size": 47.9}, "LC-ωPBE-D3(BJ) against ωB97M-V": {"on_each_member's_sign": {"agree": 2, "disagree": 0}, "on_each_pair's_order": {"agree": 1, "disagree": 0}, "mean_difference": 6.05, "mean_absolute_difference_as_percent_of_the_mean_size": 3.9, "mean_absolute_difference_in_changes_between_members_as_percent_of_their_mean_size": 9.1}, "CCSD(T) against ωB97M-V": {"on_each_member's_sign": {"agree": 2, "disagree": 0}, "on_each_pair's_order": {"agree": 1, "disagree": 0}, "mean_difference": 24.8, "mean_absolute_difference_as_percent_of_the_mean_size": 16.1, "mean_absolute_difference_in_changes_between_members_as_percent_of_their_mean_size": 54.3}, "ωB97M-V in C-PCM against ωB97M-V": {"on_each_member's_sign": {"agree": 2, "disagree": 0}, "on_each_pair's_order": {"agree": 1, "disagree": 0}, "mean_difference": -3.4, "mean_absolute_difference_as_percent_of_the_mean_size": 2.2, "mean_absolute_difference_in_changes_between_members_as_percent_of_their_mean_size": 1.9}}}, {"quantity": "the path's highest free energy above the separate reactants at 25 °C, in kJ/mol", "methods_and_checks": ["Each cluster is a free molecule, whose name gives the bond that breaks after a dash, or as atoms 1 and 2 of its SMILES, and one step's rate isn't a film's etch rate. The functionals' values are def2-TZVPD single points by PySCF 2.15.1, in SMD water unless another continuum is named, on B3LYP-D4's structures, which a learned potential proposed, and with B3LYP-D4's vibrations. Any CCSD(T) is Psi4 1.11's DLPNO, with MP2's correction to the basis limit and ωB97M-V's solvation. The separate reactants are the cluster alone, and the etchant with its waters, each at 1 mol/L but for water, which is pure. Every method's barrier is along the path whose top is the lowest found by ωB97M-V, though it may start from a minimum beside that path, and every method's highest free energy is on that same path, which needn't be the lowest by the other methods. These calculations missed their check against measurements. ωB97M-V's barriers are 13 kJ/mol (17%) off on average for molecules in water, and order 49 of 53 clearly different pairs rightly, but its differences are about as far off as the measured ones are large. Against films' etch rates it's 27 kJ/mol (30%) off for Si, Ge and their compounds, and 44 (54%) too low for metals' oxides. It orders only 24 of 35 clear pairs of films rightly, and wrongly makes nitride faster than silica in dilute HF, and Ge slower than Si in H₂O₂."], "members": [{"member": "GeH₂(SiH₃)–H", "ωB97M-V": 169.9, "PBE0-D3(BJ)": 161.8, "r²SCAN-D4": 151.9, "LC-ωPBE-D3(BJ)": 174.5, "CCSD(T)": 186.1, "ωB97M-V in C-PCM": 166.2}, {"member": "Ge(SiH₃)F₂–H", "ωB97M-V": 138.2, "PBE0-D3(BJ)": 131.2, "r²SCAN-D4": 105.0, "LC-ωPBE-D3(BJ)": 145.7, "CCSD(T)": 171.6, "ωB97M-V in C-PCM": 130.3}], "agreement": {"margin": 4.0, "all methods": {"on_each_member's_sign": {"agree": 2, "disagree": 0}, "on_each_pair's_order": {"agree": 1, "disagree": 0}}, "PBE0-D3(BJ) against ωB97M-V": {"on_each_member's_sign": {"agree": 2, "disagree": 0}, "on_each_pair's_order": {"agree": 1, "disagree": 0}, "mean_difference": -7.55, "mean_absolute_difference_as_percent_of_the_mean_size": 4.9, "mean_absolute_difference_in_changes_between_members_as_percent_of_their_mean_size": 3.5}, "r²SCAN-D4 against ωB97M-V": {"on_each_member's_sign": {"agree": 2, "disagree": 0}, "on_each_pair's_order": {"agree": 1, "disagree": 0}, "mean_difference": -25.6, "mean_absolute_difference_as_percent_of_the_mean_size": 16.6, "mean_absolute_difference_in_changes_between_members_as_percent_of_their_mean_size": 47.9}, "LC-ωPBE-D3(BJ) against ωB97M-V": {"on_each_member's_sign": {"agree": 2, "disagree": 0}, "on_each_pair's_order": {"agree": 1, "disagree": 0}, "mean_difference": 6.05, "mean_absolute_difference_as_percent_of_the_mean_size": 3.9, "mean_absolute_difference_in_changes_between_members_as_percent_of_their_mean_size": 9.1}, "CCSD(T) against ωB97M-V": {"on_each_member's_sign": {"agree": 2, "disagree": 0}, "on_each_pair's_order": {"agree": 1, "disagree": 0}, "mean_difference": 24.8, "mean_absolute_difference_as_percent_of_the_mean_size": 16.1, "mean_absolute_difference_in_changes_between_members_as_percent_of_their_mean_size": 54.3}, "ωB97M-V in C-PCM against ωB97M-V": {"on_each_member's_sign": {"agree": 2, "disagree": 0}, "on_each_pair's_order": {"agree": 1, "disagree": 0}, "mean_difference": -5.8, "mean_absolute_difference_as_percent_of_the_mean_size": 3.8, "mean_absolute_difference_in_changes_between_members_as_percent_of_their_mean_size": 13.2}}}]}